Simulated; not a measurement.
{"formula": "KSbTeO6", "space_group": "P312", "property": "orbital make-up of the electronic states", "method": {"name": "r²SCAN, with Löwdin's projections of the states", "program": "our DFT code", "known_error": "In our tests on 61 crystals, our DFT code and VASP agreed within 0.05 eV on a centre and 1 point on a share nine times in ten, but another choice of orbitals often changes a share by 10 to 60% of itself, and typically moves a centre by 0.1 eV, or by 0.3 for an early metal's d and 0.7 for a metal's p."}, "notes": ["Our DFT code projects the states on free atoms' orbitals, made orthogonal by Löwdin's method, and our own script averages over energy, so counts and shares are approximate.", "A shell's centre is the mean energy of the middle 80% of its filled states, over all its element's atoms, and its marks are the means around their 10% and 90% points. Its count includes its share of the bonds, so a formally empty shell has one too.", "What a shell has below the lowest energy that is counted, as in the 2s bands of N, O and F, is left out, so its count can be short.", "Energies are from the valence-band top, and states are counted down to −12 eV, or −17 for K 3p, Sb 5s and Te 5s. A shell may have gaps between its marks, so its centre is a mean and needn't be a level. Weight in a distant band can pull a mark far out, and the centre too.", "The shares of the highest filled and the lowest empty state are means over any states that are degenerate with them. Those within 0.3 eV can differ, since a flatter band nearby can outweigh that state.", "The rest of the states lies in shells that aren't named, such as most elements' outer s, or in no orbital, as between the atoms. At the lowest empty state it is so large that the named shells are a poor description. Most metals' empty p shells aren't projected on, so their neighbours' counts and shares take in part of that weight.", "These states are calculated without spin–orbit coupling, which would split Sb 5p and Te 5p.", "The remaining notes are on the crystal's structure and ground state.", "The gap in r²SCAN is typically 20 to 30% too narrow, by our tests."], "values": {"filled_shells": {"K 3p": {"electrons_per_atom": 6.0, "centre_eV": -9.9, "lower_mark_eV": -10.0, "upper_mark_eV": -9.8}, "Sb 5s": {"electrons_per_atom": 0.7, "centre_eV": -7.41, "lower_mark_eV": -9.8, "upper_mark_eV": -6.1}, "Sb 5p": {"electrons_per_atom": 1.1, "centre_eV": -3.92, "lower_mark_eV": -5.5, "upper_mark_eV": -2.3}, "Te 5s": {"electrons_per_atom": 0.7, "centre_eV": -9.05, "lower_mark_eV": -10.0, "upper_mark_eV": -7.0}, "Te 5p": {"electrons_per_atom": 1.3, "centre_eV": -4.6, "lower_mark_eV": -5.5, "upper_mark_eV": -3.2}, "O 2p": {"electrons_per_atom": 5.0, "centre_eV": -1.75, "lower_mark_eV": -5.3, "upper_mark_eV": -0.2}}, "shares_within_0.3_eV_of_the_valence_band_top_percent": {"O 2p": 98, "the rest": 2}, "shares_within_0.3_eV_of_the_conduction_band_bottom_percent": {"O 2p": 35, "Te 5s": 17, "Sb 5s": 13, "the rest": 34}, "shares_of_the_highest_filled_state_percent": {"O 2p": 98, "the rest": 2}, "shares_of_the_lowest_empty_state_percent": {"O 2p": 32, "Te 5s": 16, "Sb 5s": 13, "the rest": 40}}, "structure": {"cell": {"a": 5.247, "c": 5.983}, "sites": [["K", "1a", 0, 0, 0], ["Sb", "1d", "1/3", "2/3", 0.5], ["Te", "1f", "2/3", "1/3", 0.5], ["O", "6l", 0.3867, 0.0083, 0.6836]], "relaxed_in": "r²SCAN", "starting_structure": "a guess, made by putting other elements into a known structure and scaling its cell"}, "ground_state": {"method": "r²SCAN", "program": "our DFT code", "energy_above_hull_meV_per_atom": 0, "magnetic_order": "none"}, "notes_on_the_results": {"notes": ["The highest energy at which K 3p holds most of the states is −9.72 eV, with no empty range between that and the next filled states."]}, "run_times": {"this_property": ["Our DFT code, r²SCAN single point with density of states (9 atoms, 180 k-points, 1,440-point k-mesh for the density of states): 13 s on 16 vCPUs (AMD EPYC)."]}}